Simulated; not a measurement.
{"reaction": "AlCl3 + HI → AlCl2I + HCl", "what": "Protolysis in the gas: the I of HI takes the place of Cl on Al, and that leaves with its H.", "about": "One reaction of two uncharged molecules in the gas. The first is a precursor for atomic layer or chemical vapour deposition, a fragment of one or the product of its earlier exchanges, and the other a co-reactant, etchant, by-product or radical that it may meet. Such reactions run where doses overlap, and are only analogues of those on a surface. The reaction was listed by rule, so the same pair may react faster in another way, and its molecules may never have been made. Each is taken as a monomer, though some, such as BH3 and many of Al's, dimerise. Formulas show which atoms are joined, and no multiple bonds.", "method": {"program": "PySCF 2.15.1, in Gaussian basis sets with density fitting. Elements beyond Kr have scalar-relativistic core potentials, and lighter ones no relativity.", "search": "The learned potential OrbMol-v2 searched each molecule's shapes, conformers and spins. It sought the path from random guesses with the bonds half made, and by drawing the free molecules together, and followed each saddle down on both sides. Isomers of one complex are taken to interconvert freely.", "structures": "The lowest few forms of each molecule and the lowest path's saddles were relaxed in ωB97X-D3(BJ), in def2-TZVP with def2-SVP on C and H. So were that path's intermediates, and the reactants' complex and the deepest one where the potential binds them by over 34 kJ/mol, in one whole spin. That functional also gave the harmonic vibrations (by finite differences), the dipoles, the Mayer bond orders and the Hirshfeld charges, whose free atoms are spherical, spin-restricted Hartree–Fock ones.", "energies": "Single points on those structures in def2-TZVPD, with no counterpoise correction. ωB97M-V is the main method, and each molecule has the spin that is lowest in it. Open shells are unrestricted, and so is a singlet saddle, pair's complex or molecule with a partly filled d shell, where ωB97X-D3(BJ) finds that lower. Those states were tested for stability only in that functional, from which the others start. The d⁰ molecules of Cr, Ru and Os were tested too, unless a doubt says otherwise, but are taken as open shells only where all four functionals prefer that by 8 kJ/mol or more, since exact exchange favours it. Other singlet molecules are restricted and untested. r²SCAN has no exact exchange, and usually puts barriers too low. Spin–orbit coupling is left out, but for the levels of free O, OH and halogen atoms, which are from separate first-order PBE0 runs in our DFT code.", "CCSD(T)": "On restricted Hartree–Fock orbitals with a frozen core, in def2-TZVPP, plus MP2's change on going to def2-QZVPP. It isn't extrapolated to a complete basis. Transition metals' outer s and p shells, and the d shells of Ga to Br and In to I, are correlated in these valence bases with no counterpoise correction, which overbinds their saddles and complexes (by up to 26 kJ/mol, or 39%, in a few tests in MP2).", "thermal_terms": "Ideal gases at 1 bar, of rigid rotors with unscaled harmonic vibrations, each in one conformer. The entropy of modes under about 100 cm⁻¹ is damped by Grimme's formula. All the methods share these terms.", "rates": "Transition-state theory from the free reactants over each saddle, with Eckart's tunnelling. That is in series with their meeting, as hard spheres 5 Å across, and with the products' parting, by detailed balance with such a meeting (or for a single product, with its falling apart at kT/h). They're forward rates, in the limit of high pressure, with any complex in a steady state. An error of 10 kJ/mol changes one eightfold at 300 °C. The shared entropies' error can be tenfold too, and isn't in the spread."}, "known_errors": ["Against measurements on small molecules, ωB97M-V missed three of our five marks. Its reaction enthalpies are off by 7 kJ/mol on average (8%) in 27 cases with no transition metal, which passed, and by 20 (24%) in 14 with one, which missed. Its 16 rates of abstraction are off threefold on average, which passed. Its 12 other rates are off twentyfold, and their changes between like cases by 106%, which missed. The worst are its only two of transition metals: Ti(NMe2)4 with NH3 is ten million times too slow, for no known reason, and Fe(CO)4 with H2, which changes spin, 20,000 times too fast. Its 20 activation energies are off by 7 kJ/mol (42%), which missed. In that order CCSD(T), which lacks that Ti case, is off by 6%, 16%, elevenfold, eightfold and 21%. Four more cases have no calculated rate. Nearly all the rates are of silanes and germanes, and none is of Mo, W, Ru, Rh or Ir, nor of an exchange between centres, a silylation, an addition to an oxo or a transfer of O.", "In 47 random cases with a rate, most of them small, a separate search from other random starts gave one over ten times higher in 1 (2%), by 300,000 times, and over ten times lower in 2.", "DFT refines only the potential's lowest saddle for a stage, unless that fails. "], "molecules": {"AlCl3": {"spin": "singlet", "reacting_bonds": ["Al–Cl 2.07 Å, order 1.27"], "charges_e": ["Al +0.54"], "dipole_D": 0.0, "symmetry_number": 6}, "HI": {"spin": "singlet", "reacting_bonds": ["H–I 1.61 Å, order 0.99"], "dipole_D": 0.51, "symmetry_number": 1}, "AlCl2I": {"spin": "singlet", "reacting_bonds": ["Al–I 2.42 Å, order 1.29"], "charges_e": ["Al +0.47"], "dipole_D": 0.6, "symmetry_number": 2}, "HCl": {"spin": "singlet", "reacting_bonds": ["H–Cl 1.28 Å, order 0.99"], "dipole_D": 1.26, "symmetry_number": 1}}, "reaction_enthalpy_at_298_K_kJ_mol": {"ωB97M-V": 13.5, "PW6B95-D3(BJ)": 10.5, "PBE0-D3(BJ)": 7.9, "r²SCAN-D4": 13.6, "CCSD(T)": 10.7, "range": "5.7 kJ/mol, 51% of their mean size", "signs": "agree"}, "of_which_zero_point_kJ_mol": 2.0, "reaction_entropy_at_298_K_J_mol_K": 8.2, "ωB97M-V_reaction_free_energy_at_1_bar_kJ_mol": {"100 °C": 10.6, "200 °C": 10.0, "300 °C": 9.3, "400 °C": 8.7}, "paths": [{"whole_spin": "singlet", "tries": 192, "path": "The lowest found. A lower one may exist.", "stages": [{"saddle_between": "the reactants' complex and the products' complex, by descents in DFT", "imaginary_mode_cm-1": "668i", "enthalpy_over_the_free_reactants_at_298_K_kJ_mol": {"ωB97M-V": 3.3, "PW6B95-D3(BJ)": -8.4, "PBE0-D3(BJ)": -20.1, "r²SCAN-D4": -19.6, "CCSD(T)": 2.6, "range": "23.4 kJ/mol, 217% of their mean size", "signs": "differ"}, "of_which_zero_point_kJ_mol": -2.1, "entropy_at_298_K_J_mol_K": -136.9, "parting": ["Al–Cl 2.24 Å, order 0.80", "H–I 1.85 Å, order 0.54"], "forming": ["Al–I 2.62 Å, order 0.72", "H–Cl 1.63 Å, order 0.36"], "charge_on_the_first_reactants_atoms_e": -0.12, "structure_Å": "Al 0.00 0.00 0.00; Cl 0.47 -0.80 2.04; Cl -1.37 -1.21 -1.00; Cl 1.71 0.69 -0.97; I -1.22 1.96 1.24; H -0.38 0.59 2.16"}], "lowest_complexes_found": [{"what": "the reactants' complex", "enthalpy_over_the_free_reactants_at_298_K_kJ_mol": {"ωB97M-V": -32.6, "PW6B95-D3(BJ)": -36.1, "PBE0-D3(BJ)": -38.6, "r²SCAN-D4": -33.7, "range": "6.0 kJ/mol, 17% of their mean size", "signs": "agree"}, "entropy_at_298_K_J_mol_K": -115.6, "parting": ["Al–Cl 2.09 Å, order 1.20", "H–I 1.61 Å, order 0.96"], "forming": ["Al–I 2.77 Å, order 0.46", "H–Cl 3.81 Å, order 0.00"], "charge_on_the_first_reactants_atoms_e": -0.31}]}], "rates": {"°C": [100, 200, 300, 400], "log10_rate_constant_cm3_per_molecule_and_s": {"ωB97M-V": [-14.1, -13.8, -13.6, -13.5], "PW6B95-D3(BJ)": [-12.4, -12.5, -12.6, -12.6], "PBE0-D3(BJ)": [-10.9, -11.3, -11.5, -11.7], "r²SCAN-D4": [-11.2, -11.4, -11.6, -11.7], "CCSD(T)": [-14.0, -13.7, -13.6, -13.4], "range": [3.2, 2.5, 2.1, 1.8]}, "ωB97M-V_log10_chance_per_collision": [-4.5, -4.3, -4.2, -4.0], "ωB97M-V_limited_at_300_°C_by": "a saddle", "ωB97M-V_tunnelling_factor_at_the_highest_saddle": [1.0, 1.0, 1.0, 1.0]}, "run_times": ["search over shapes, conformers and spins, with the learned potential OrbMol-v2, 4 runs (2 to 4 atoms): 7 to 15 s each on 4 vCPUs (AMD EPYC, Intel Xeon).", "ωB97X-D3(BJ) relaxations and vibrations, and single points in four functionals, in PySCF, 3 runs (2 to 4 atoms): 8 to 68 s each on 4 vCPUs (AMD EPYC).", "ωB97X-D3(BJ) relaxations and vibrations, and single points in four functionals, in PySCF (4 atoms): 58 s on 8 vCPUs (AMD EPYC).", "search for a reaction's path, with the learned potential OrbMol-v2, 2 runs (6 atoms): 82 to 113 s each on 16 vCPUs (AMD EPYC, Intel Xeon).", "ωB97X-D3(BJ) saddle search and vibrations, and single points in four functionals, in PySCF (6 atoms): 616 s on 8 vCPUs (Intel Xeon).", "ωB97X-D3(BJ) relaxation of a complex, its vibrations, and single points in four functionals, in PySCF (6 atoms): 165 s on 8 vCPUs (AMD EPYC).", "CCSD(T) in a triple-zeta basis, and MP2 in that and a quadruple-zeta one, in PySCF, 2 runs (4 to 6 atoms): 86 to 349 s each on 8 vCPUs (AMD EPYC, Intel Xeon).", "CCSD(T) in a triple-zeta basis, and MP2 in that and a quadruple-zeta one, in PySCF, 3 runs (2 to 4 atoms): 4 to 81 s each on 4 vCPUs (AMD EPYC)."]}